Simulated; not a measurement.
{"formula": "RuAs3", "space_group": "P-1", "property": "Bader charges", "method": {"name": "r²SCAN, with Bader's analysis of the density", "program": "our DFT code", "known_error": "In our tests on over 100 crystals, our DFT code's and VASP's mean charges of an element differed by 0.01 e in the median, and by about 0.3 e at most, in perchlorates, where our DFT code's match a calculation with all the electrons."}, "notes": ["Sites are numbered by element in the order of the structure's list, and are given only where an element's atoms differ by 0.05 e or more.", "A Bader charge is not an oxidation state: in a salt it's usually smaller, and in an alloy it also counts how the atoms share the space.", "Our own script averages the atoms' charges, and gives any maximum of the density on a bond between two like atoms of a non-metal or metalloid to those atoms."], "values": {"mean_charges_e": {"Ru": 0.07, "As": -0.02}, "charges_of_unlike_sites_e": {"As1": -0.02, "As2": -0.04, "As3": -0.03, "As4": 0.01, "As5": -0.05, "As6": -0.02}, "mean_basin_volumes_Å3": {"Ru": 16.5, "As": 18.9}}, "structure": {"cell": {"a": 6.222, "b": 6.33, "c": 8.641, "alpha": 111.36, "beta": 97.19, "gamma": 106.86}, "sites": [["Ru", "2i", 0.2214, 0.088, 0.4585], ["Ru", "2i", 0.2784, 0.8077, 0.8712], ["As", "2i", 0.1463, 0.3673, 0.154], ["As", "2i", 0.175, 0.0609, 0.7266], ["As", "2i", 0.1888, 0.5029, 0.5658], ["As", "2i", 0.3029, 0.4811, 0.9427], ["As", "2i", 0.3312, 0.0847, 0.1795], ["As", "2i", 0.3526, 0.739, 0.4153]], "relaxed_in": "r²SCAN", "starting_structure": "a guess, made by putting other elements into another crystal's structure, and relaxing or resizing it with learned potentials"}, "ground_state": {"method": "r²SCAN", "program": "our DFT code", "energy_above_hull_meV_per_atom": 27, "magnetic_order": "none"}, "notes_on_the_results": {"notes": ["The remaining notes are on the crystal's structure and ground state.", "At its size, the gap in r²SCAN is typically 20 to 40% too narrow, by our tests, and can be under half the real one."]}, "run_times": {"this_property": ["Our DFT code, r²SCAN single point with Bader charges (16 atoms, 144 k-points): 34 s on 16 vCPUs (AMD EPYC)."]}}